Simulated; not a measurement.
{"title": "Cu dissolved in ordered Ti₂CN", "series": ["Cu in conducting nitrides, between the sites", "Cu in conducting nitrides, on a metal's site", "Cu in conducting nitrides, on a non-metal's site", "Guests in ordered Ti₂CN, between the sites", "Guests in ordered Ti₂CN, on the C site", "Guests in ordered Ti₂CN, on the N site", "Guests in ordered Ti₂CN, on the Ti site"], "method": "Plane-wave PAW DFT in our DFT code, in a neutral periodic cell of the ideal crystal, of fixed size, at 0 K, with no zero-point energy or spin–orbit coupling. The learned potential PET-OMat-S 1.0 proposed starting structures, and gives none of the values. r²SCAN relaxed them with quicker settings: a 2×2×2 k-mesh, a smearing of 0.2 eV, coarser grids, larger cores for a host's late metals, and plane waves that fade out around 390 eV. r²SCAN's energies are single points at those structures, on a 6×6×6 mesh (interpolated from a coarser one) with that cutoff at 510 eV and a search for lower electronic and magnetic states, and are extrapolated from a smearing of 0.1 eV to none. PBEsol, RPBE and optB86b-vdW gave single points on the coarse mesh, with spin only where r²SCAN has moments and with those structures stretched to each one's own lattice, and take r²SCAN's correction for the mesh.", "definitions": "A solution energy is that of putting one guest atom in the crystal, and is positive where that costs energy. The guest comes from face-centred cubic Cu. A removed host atom joins its own pure element (hexagonal close-packed Ti; diamond; N₂ gas), so energies for different sites aren't for one equilibrium. A relaxation volume is by how much the defect would swell the crystal at a fixed shape (which the bulk modulus also assumes), from the cell's pressure. The strain energy is roughly what that swelling would take off the solution energy, and hasn't been taken off.", "known_errors": "These solution energies haven't been checked against measurements. In tests, a final mesh 1.6 times as dense moved 9 solution energies by 0.03 eV on average (0.9% of their size, and 0.06 eV at most). Cells of twice the size moved 15 solution energies by 0.05 eV on average (1.4% of their size, and 0.19 eV at most). VASP in our DFT code's place moved 9 solution energies by 0.01 eV on average (0.3% of their size, and 0.03 eV at most).", "host": {"name": "ordered Ti₂CN", "structure": "rock salt with C and N in the γ-LiFeO₂ order, as a model of the random alloy", "space_group": "I4_1/amd (141)", "r²SCAN lattice constants, Å": [4.272, 4.272, 8.582], "r²SCAN bulk modulus, GPa": 280, "supercell": "128 sites, at least 12.08 Å from their images", "formation energy, eV per atom": {"r²SCAN": -1.54, "PBEsol": -1.47, "RPBE": -1.24, "optB86b-vdW": -1.49}, "r²SCAN mean Bader charges, e": {"Ti": 1.83, "C": -1.9, "N": -1.76}}, "sites": {"on the Ti site": {"solution energy, eV": {"against pure Ti": {"r²SCAN": 5.36, "PBEsol": 5.53, "RPBE": 5.1, "optB86b-vdW": 5.42}}, "agreement": "r²SCAN, PBEsol, RPBE and optB86b-vdW put it from 5.10 to 5.53 eV, a spread of 8% of r²SCAN's value.", "in r²SCAN": {"guest's nearest atoms' distances, Å": {"C": [1.96, 2.17, 2.17], "N": [2.27, 2.28, 2.54]}, "guest's Bader charge, e": 0.68, "guest's Bader volume, Å³": 9.4, "guest's moment, μB": 0.0, "relaxation volume, Å³": 1.0, "those distances in the perfect crystal, Å": {"C": [2.12, 2.14, 2.14], "N": [2.14, 2.14, 2.17]}, "guest's distance from the site, Å": 0.27, "largest move of a host atom, Å": 0.12, "strain energy of the fixed cell, eV": 0.0, "atoms around the guest (x y z from it, Å)": "C -0.01 0.00 1.96; C 0.00 -2.15 -0.30; C 0.00 2.15 -0.30; N 2.25 0.00 -0.31; N -2.26 0.00 -0.31; N -0.01 0.00 -2.54; Ti 0.00 -2.11 1.80; Ti -0.01 2.12 1.80; Ti 2.13 0.00 1.86; Ti -2.14 0.00 1.86; Ti 2.12 -2.09 -0.32; Ti 2.12 2.10 -0.32; Ti -2.13 -2.09 -0.32; Ti -2.13 2.09 -0.32; Ti 0.00 -2.10 -2.40; Ti 0.00 2.11 -2.40; Ti 2.10 0.00 -2.45; Ti -2.11 0.00 -2.45"}}, "on the C site": {"solution energy, eV": {"against pure C": {"r²SCAN": 4.4, "PBEsol": 3.88, "RPBE": 3.96, "optB86b-vdW": 3.94}}, "agreement": "r²SCAN, PBEsol, RPBE and optB86b-vdW put it from 3.88 to 4.40 eV, a spread of 12% of r²SCAN's value.", "in r²SCAN": {"guest's nearest atoms' distances, Å": {"Ti": [2.3, 2.3, 2.31, 2.31, 2.34, 2.34]}, "guest's Bader charge, e": -0.94, "guest's Bader volume, Å³": 14.4, "guest's moment, μB": 0.0, "relaxation volume, Å³": 8.5, "those distances in the perfect crystal, Å": {"Ti": [2.12, 2.12, 2.14, 2.14, 2.14, 2.14]}, "guest's distance from the site, Å": 0.0, "largest move of a host atom, Å": 0.22, "strain energy of the fixed cell, eV": 0.05, "atoms around the guest (x y z from it, Å)": "Ti 0.00 -2.30 0.00; Ti 0.00 2.30 0.00; Ti -2.31 0.00 -0.01; Ti 2.31 0.00 -0.01; Ti 0.00 0.00 2.34; Ti 0.00 0.00 -2.34; C 0.00 -2.14 2.14; C 0.00 2.14 2.14; C -2.14 0.00 -2.15; C 2.14 0.00 -2.15; N -2.15 -2.14 0.00; N -2.15 2.15 0.00; N 2.15 -2.14 0.00; N 2.15 2.15 0.00; N 0.00 -2.14 -2.15; N 0.00 2.14 -2.15; N -2.14 0.00 2.15; N 2.15 0.00 2.15"}}, "on the N site": {"solution energy, eV": {"against pure N": {"r²SCAN": 6.05, "PBEsol": 5.81, "RPBE": 5.05, "optB86b-vdW": 5.78}}, "agreement": "r²SCAN, PBEsol, RPBE and optB86b-vdW put it from 5.05 to 6.05 eV, a spread of 17% of r²SCAN's value.", "in r²SCAN": {"guest's nearest atoms' distances, Å": {"Ti": [2.33, 2.33, 2.34, 2.34, 2.35, 2.35], "C": [3.02, 3.02, 3.02, 3.02]}, "guest's Bader charge, e": -0.84, "guest's Bader volume, Å³": 14.3, "guest's moment, μB": 0.0, "relaxation volume, Å³": 10.5, "those distances in the perfect crystal, Å": {"Ti": [2.14, 2.14, 2.14, 2.14, 2.17, 2.17]}, "guest's distance from the site, Å": 0.0, "largest move of a host atom, Å": 0.22, "strain energy of the fixed cell, eV": 0.08, "atoms around the guest (x y z from it, Å)": "Ti 0.00 0.00 -2.33; Ti 0.00 0.00 2.33; Ti 0.00 2.34 0.00; Ti 0.00 -2.34 0.00; Ti -2.35 0.00 0.01; Ti 2.35 0.00 0.01; C -2.14 2.14 0.00; C 2.14 2.14 0.00; C -2.14 -2.14 0.00; C 2.14 -2.14 0.00; C 0.00 2.14 -2.15; C 0.00 -2.14 -2.15; C -2.15 0.00 2.16; C 2.15 0.00 2.16; N 0.00 2.15 2.16; N 0.00 -2.15 2.16; N 2.15 0.00 -2.16; N -2.15 0.00 -2.16"}}, "added, as an interstitial": {"solution energy, eV": {"r²SCAN": 6.63, "PBEsol": 6.63, "RPBE": 6.47, "optB86b-vdW": 6.63}, "agreement": "r²SCAN, PBEsol, RPBE and optB86b-vdW put it from 6.47 to 6.63 eV, a spread of 2% of r²SCAN's value.", "in r²SCAN": {"form": "The guest lies off the sites, 1.82 Å from the nearest.", "guest's nearest atoms' distances, Å": {"N": [1.93, 1.93], "C": [1.94, 1.94], "Ti": [2.18, 2.18, 2.21, 2.21]}, "guest's Bader charge, e": 0.34, "guest's Bader volume, Å³": 8.0, "guest's moment, μB": 0.0, "relaxation volume, Å³": 17.3, "atoms around the guest (x y z from it, Å)": "N 1.13 -1.09 1.12; N -1.13 -1.08 -1.12; C -1.10 1.15 1.10; C 1.10 1.15 -1.11; Ti 1.30 -1.19 -1.28; Ti -1.31 -1.18 1.28; Ti 1.22 1.36 1.24; Ti -1.22 1.36 -1.24", "strain energy of the fixed cell, eV": 0.21}}}, "run_times": ["r²SCAN relaxation of the perfect supercell, in our DFT code (128 atoms): 63 s on 16 vCPUs (AMD EPYC).", "r²SCAN single points at the full cutoff, on the fine mesh with a search for lower electronic states, and on the coarse mesh, in our DFT code, 5 runs (128 to 129 atoms): 909 to 1,534 s each on 16 vCPUs (AMD EPYC).", "single points in PBEsol, RPBE, optB86b-vdW, in our DFT code, 5 runs (128 to 129 atoms): 121 to 415 s each on 8 vCPUs (AMD EPYC).", "relaxations of a reference crystal or molecule in each functional, in our DFT code, 10 runs (1 to 8 atoms): 5 to 119 s each on 8 vCPUs (AMD EPYC).", "a search for single sites' forms with the learned potential PET-OMat-S 1.0, which only proposes structures, 3 runs (128 atoms): 42 to 53 s each on 4 vCPUs (AMD EPYC, Intel Xeon).", "r²SCAN relaxations of one site, in our DFT code, 3 runs (128 atoms): 61 to 93 s each on 8 vCPUs (AMD EPYC).", "a search for forms and paths with the learned potential PET-OMat-S 1.0, which only proposes structures (129 atoms): 256 s on 8 vCPUs (Intel Xeon).", "a stretch of the search for the lowest path, which is many r²SCAN relaxations and elastic bands, in our DFT code (129 atoms): 972 s on 16 vCPUs (AMD EPYC).", "r²SCAN single points at the full cutoff, on the fine mesh with a search for lower electronic states, and on the coarse mesh, in our DFT code, 2 runs (129 atoms): 664 to 840 s each on 32 vCPUs (AMD EPYC).", "single points in HSE06, in our DFT code (129 atoms): 49 s on one H200."]}